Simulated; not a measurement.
{"property": "energy of slip along a plane", "host": "Si", "host_structure": "hexagonal-diamond", "slip": "slip by 1/3[-1 2 -1 0] on (1 0 -1 0), between its closer planes", "series": ["The slip by 1/3[-1 2 -1 0] on (1 0 -1 0), between its closer planes in hexagonal-diamond crystals", "Slip in hexagonal-diamond Si"], "definition": "It's the generalised stacking-fault energy: the excess over the perfect crystal, for each unit of area, as the crystal above a plane slips on that below. Its highest value is the unstable fault energy, and isn't a dislocation's Peierls barrier. On the straight path the atoms and the cell relax only along the normal. Its second half mirrors its first. On the free path they also relax sideways, at right angles to the vector. No atom relaxes along the vector, and the plane keeps its smallest cell, so a lower route may exist. Where the plane has unlike gaps between its layers of atoms, the curve is for one of them, which the structure shows.", "method": "r²SCAN, with plane waves and PAW, in a leaning periodic cell of 28 atoms with no vacuum, and one slip plane in its 23 Å. The learned potential PET-MAD mapped 143 shifts, up to 1.3 Å to either side of the straight path. Its lowest route gave the free path's starts. The plane waves faded out smoothly about a cutoff of 300 eV, with Gaussian smearing of 0.05 eV, and energies are taken to zero width. It was relaxed on 7×4×1 k-points, and its energy is on 12×7×1. The DFT code's search for lower electronic states ran on each final structure, and included magnetic ones. HSE06, PBEsol and LDA repeated the highest points as single points on r²SCAN's structures, at 300, 300 and 300 eV. The structures were scaled by 0.998 for PBEsol and 0.992 for LDA, which brings the pure host to that functional's own volume. HSE06 took the coarser mesh, and its energies add r²SCAN's change from that to the finer one. There is no spin–orbit coupling, and no vibration or temperature. Neighbours are listed out to 2.87 Å, or to 1.22 times the nearest one's distance if that is more.", "known_errors": "The energy of slip hasn't been checked against measurements. Cells half as long again moved six curves' tops by 0.3% on average. A search on a wider grid, with about four times the points, found no lower unbroken path for any of 20 curves drawn at random.", "geometry_r2SCAN": {"vector_in_the_printed_cells_ang": [-3.832, 0.0, 0.0], "its_length_ang": 3.832, "gap_between_the_atomic_planes_ang": 1.106}, "straight_path": {"highest_energy_mJ_per_m2": {"r2SCAN": 2263, "HSE06": 2391, "PBEsol": 2172, "LDA": 2205}, "agreement": "The methods agree on the sign. They span 219, or 10% of their mean size.", "its_share_of_the_vector": 0.5, "steepest_slope_r2SCAN_GPa": 34.95, "curve_r2SCAN": {"share_of_the_vector": [0.071, 0.143, 0.214, 0.286, 0.357, 0.429, 0.5], "energy_mJ_per_m2": [483, 1388, 1924, 2130, 2216, 2252, 2263], "restoring_stress_GPa": [31.52, 27.63, 11.57, 5.02, 2.08, 0.86, 0.0], "expansion_along_the_normal_ang": [0.1, 0.33, 0.56, 0.69, 0.78, 0.83, 0.84], "gap_on_the_mesh_eV": [0.34, 0.0, 0.0, 0.0, 0.0, 0.0, 0.0], "shortest_distance_across_the_plane_ang": ["Si–Si 2.20", "Si–Si 2.18", "Si–Si 2.21", "Si–Si 2.21", "Si–Si 2.21", "Si–Si 2.21", "Si–Si 2.21"]}, "at_the_highest_point_r2SCAN": {"on_the_coarser_mesh_mJ_per_m2": 2301, "nearest_inequivalent_atoms": [{"element": "Si", "height_ang": -4.29, "neighbours_ang": "2 Si at 2.350, 1 Si at 2.357, 1 Si at 2.371"}, {"element": "Si", "height_ang": -3.19, "neighbours_ang": "1 Si at 2.299, 2 Si at 2.350, 1 Si at 2.371"}, {"element": "Si", "height_ang": -1.03, "neighbours_ang": "1 Si at 2.210, 1 Si at 2.299, 1 Si at 2.371"}], "cell_ang": [[3.832, 0.0, 0.0], [0.0, 6.342, 0.0], [0.0, 0.0, 24.076]], "atoms_ang": ["Si 0.000 3.161 0.513", "Si 0.000 0.790 0.513", "Si 0.000 6.332 2.728", "Si 0.000 3.961 2.728", "Si 1.916 3.161 3.834", "Si 1.916 0.790 3.834", "Si 1.916 6.332 6.051", "Si 1.916 3.961 6.051", "Si 0.000 3.161 7.152", "Si 0.000 0.790 7.152", "Si 0.000 6.332 9.308", "Si 0.000 3.961 9.308", "Si 0.000 3.161 11.367", "Si 0.000 0.790 11.367", "Si 0.000 6.332 13.523", "Si 0.000 3.961 13.523", "Si 1.916 3.161 14.624", "Si 1.916 0.790 14.624", "Si 1.916 6.332 16.841", "Si 1.916 3.961 16.841", "Si 0.000 3.161 17.948", "Si 0.000 0.790 17.948", "Si 0.000 6.332 20.162", "Si 0.000 3.961 20.162", "Si 1.916 3.161 21.269", "Si 1.916 0.790 21.269", "Si 1.916 6.332 23.483", "Si 1.916 3.961 23.483"]}}, "free_path": {"highest_energy_mJ_per_m2": {"r2SCAN": 2043, "HSE06": 2156, "PBEsol": 1993, "LDA": 2024}, "agreement": "The methods agree on the sign. They span 163, or 8% of their mean size.", "its_share_of_the_vector": 0.5, "curve_r2SCAN": {"share_of_the_vector": [0.071, 0.143, 0.214, 0.286, 0.357, 0.429, 0.5, 0.571, 0.643, 0.714, 0.786, 0.857, 0.929], "energy_mJ_per_m2": [478, 1337, 1815, 1974, 2025, 2039, 2043, 2039, 2025, 1974, 1815, 1337, 478], "restoring_stress_GPa": [30.8, 25.86, 9.54, 3.28, 1.21, 0.44, 0.0, -0.44, -1.21, -3.28, -9.54, -25.86, -30.8], "expansion_along_the_normal_ang": [0.09, 0.28, 0.49, 0.61, 0.68, 0.73, 0.75, 0.73, 0.68, 0.61, 0.49, 0.28, 0.09], "move_to_the_side_ang": [0.0, 0.0, 0.0, 0.0, 0.0, 0.0, 0.0, 0.0, 0.0, 0.0, 0.0, 0.0, 0.0], "gap_on_the_mesh_eV": [0.32, 0.0, 0.0, 0.0, 0.0, 0.0, 0.0, 0.0, 0.0, 0.0, 0.0, 0.0, 0.32], "shortest_distance_across_the_plane_ang": ["Si–Si 2.20", "Si–Si 2.19", "Si–Si 2.23", "Si–Si 2.22", "Si–Si 2.22", "Si–Si 2.22", "Si–Si 2.22", "Si–Si 2.22", "Si–Si 2.22", "Si–Si 2.22", "Si–Si 2.23", "Si–Si 2.19", "Si–Si 2.20"]}, "at_the_highest_point_r2SCAN": {"on_the_coarser_mesh_mJ_per_m2": 2085, "nearest_inequivalent_atoms": [{"element": "Si", "height_ang": -4.23, "neighbours_ang": "3 Si at 2.358, 1 Si at 2.368"}, {"element": "Si", "height_ang": -3.13, "neighbours_ang": "1 Si at 2.311, 1 Si at 2.344, 2 Si at 2.358"}, {"element": "Si", "height_ang": -1.0, "neighbours_ang": "1 Si at 2.209, 1 Si at 2.218, 1 Si at 2.311"}], "cell_ang": [[3.832, 0.0, 0.0], [0.0, 6.342, 0.0], [0.0, -0.001, 23.978]], "atoms_ang": ["Si 0.000 3.161 0.574", "Si 0.000 0.789 0.574", "Si 0.000 6.332 2.788", "Si 0.000 3.961 2.788", "Si 1.916 3.162 3.897", "Si 1.916 0.788 3.897", "Si 1.916 6.331 6.114", "Si 1.916 3.963 6.114", "Si 0.000 3.147 7.220", "Si 0.000 0.804 7.220", "Si 0.000 6.251 9.350", "Si 0.000 4.043 9.350", "Si 0.000 3.079 11.348", "Si 0.000 0.872 11.348", "Si 0.000 6.318 13.478", "Si 0.000 3.974 13.478", "Si 1.916 3.159 14.584", "Si 1.916 0.791 14.584", "Si 1.916 6.333 16.801", "Si 1.916 3.959 16.801", "Si 0.000 3.160 17.910", "Si 0.000 0.789 17.910", "Si 0.000 6.332 20.124", "Si 0.000 3.960 20.124", "Si 1.916 3.160 21.231", "Si 1.916 0.789 21.231", "Si 1.916 6.331 23.445", "Si 1.916 3.960 23.445"]}}, "perfect_crystal_r2SCAN": {"space_group": "P6_3/mmc (194)", "unstrained_cell_to_which_the_indices_refer": {"a_ang": 3.832, "b_ang": 3.832, "c_ang": 6.342, "alpha": 90.0, "beta": 90.0, "gamma": 120.0}, "bulk_modulus_at_fixed_shape_and_sites_GPa": 97, "unstrained_gap_eV": 0.61, "atoms": [{"element": "Si", "neighbours_ang": "3 Si at 2.353, 1 Si at 2.371", "bader_charge_e": 0.0}]}, "run_times": ["r²SCAN relaxation of the perfect crystal, in the DFT code (4 atoms): 8 s on 8 vCPUs (AMD EPYC).", "a search of paths of slip on the learned potential PET-MAD (16 atoms): 32 s on 16 vCPUs (AMD EPYC).", "r²SCAN single points of the perfect crystal, in the DFT code (28 atoms): 153 s on 8 vCPUs (Intel Xeon).", "r²SCAN relaxations and single points along a slip, in the DFT code, 20 runs (28 atoms): 34 to 201 s each on 16 vCPUs (AMD EPYC, AMD EPYC 9755, Intel Xeon, Intel Xeon 6975P-C).", "HSE06 single points on r²SCAN's structures, in the DFT code (28 atoms): 203 s on 16 vCPUs (Intel Xeon 6975P-C).", "PBEsol search for the perfect crystal's volume, in the DFT code (4 atoms): 22 s on 8 vCPUs (Intel Xeon).", "PBEsol single points on r²SCAN's structures, in the DFT code (28 atoms): 101 s on 16 vCPUs (Intel Xeon).", "LDA search for the perfect crystal's volume, in the DFT code (4 atoms): 8 s on 8 vCPUs (Intel Xeon).", "LDA single points on r²SCAN's structures, in the DFT code (28 atoms): 43 s on 16 vCPUs (AMD EPYC 9755)."]}